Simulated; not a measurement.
{"reaction": "ReF6 + H → ReF5 + HF", "what": "Abstraction in the gas: H takes F from Re.", "about": "One reaction of two uncharged molecules in the gas. The first is a precursor for atomic layer or chemical vapour deposition, a fragment of one or the product of its earlier exchanges, and the other a co-reactant, etchant, by-product or radical that it may meet. Such reactions run where doses overlap, and are only analogues of those on a surface. The reaction was listed by rule, so the same pair may react faster in another way, and its molecules may never have been made. Each is taken as a monomer, though some, such as BH3 and many of Al's, dimerise. Formulas show which atoms are joined, and no multiple bonds.", "method": {"program": "PySCF 2.15.1, in Gaussian basis sets with density fitting. Elements beyond Kr have scalar-relativistic core potentials, and lighter ones no relativity.", "search": "The learned potential OrbMol-v2 searched each molecule's shapes, conformers and spins. It sought the path from random guesses with the bonds half made, and by drawing the free molecules together, and followed each saddle down on both sides. Isomers of one complex are taken to interconvert freely.", "structures": "The lowest few forms of each molecule and the lowest path's saddles were relaxed in ωB97X-D3(BJ), in def2-TZVP with def2-SVP on C and H. So were that path's intermediates, and the reactants' complex and the deepest one where the potential binds them by over 34 kJ/mol, in one whole spin. That functional also gave the harmonic vibrations (by finite differences), the dipoles, the Mayer bond orders and the Hirshfeld charges, whose free atoms are spherical, spin-restricted Hartree–Fock ones. A structure that is marked as repeated is ωB97X-V's instead, as are its vibrations.", "energies": "Single points on those structures in def2-TZVPD, with no counterpoise correction. ωB97M-V is the main method, and each molecule has the spin that is lowest in it. Open shells are unrestricted, and so is a singlet saddle, pair's complex or molecule with a partly filled d shell, where ωB97X-D3(BJ) finds that lower. Those states were tested for stability only in that functional, from which the others start. The d⁰ molecules of Cr, Ru and Os were tested too, unless a doubt says otherwise, but are taken as open shells only where all four functionals prefer that by 8 kJ/mol or more, since exact exchange favours it. Other singlet molecules are restricted and untested. r²SCAN has no exact exchange, and usually puts barriers too low. Spin–orbit coupling is left out, but for the levels of free O, OH and halogen atoms, which are from separate first-order PBE0 runs in our DFT code.", "CCSD(T)": "On restricted Hartree–Fock orbitals with a frozen core, in def2-TZVPP, plus MP2's change on going to def2-QZVPP. It isn't extrapolated to a complete basis. Transition metals' outer s and p shells, and the d shells of Ga to Br and In to I, are correlated in these valence bases with no counterpoise correction, which overbinds their saddles and complexes (by up to 26 kJ/mol, or 39%, in a few tests in MP2).", "thermal_terms": "Ideal gases at 1 bar, of rigid rotors with unscaled harmonic vibrations, each in one conformer. The entropy of modes under about 100 cm⁻¹ is damped by Grimme's formula. All the methods share these terms.", "rates": "Transition-state theory from the free reactants over each saddle, with Eckart's tunnelling. That is in series with their meeting, as hard spheres 5 Å across, and with the products' parting, by detailed balance with such a meeting (or for a single product, with its falling apart at kT/h). They're forward rates, in the limit of high pressure, with any complex in a steady state. An error of 10 kJ/mol changes one eightfold at 300 °C. The shared entropies' error can be tenfold too, and isn't in the spread."}, "known_errors": ["Against measurements on small molecules, ωB97M-V missed three of our five marks. Its reaction enthalpies are off by 7 kJ/mol on average (8%) in 27 cases with no transition metal, which passed, and by 20 (24%) in 14 with one, which missed. Its 16 rates of abstraction are off threefold on average, which passed. Its 12 other rates are off twentyfold, and their changes between like cases by 106%, which missed. The worst are its only two of transition metals: Ti(NMe2)4 with NH3 is ten million times too slow, for no known reason, and Fe(CO)4 with H2, which changes spin, 20,000 times too fast. Its 20 activation energies are off by 7 kJ/mol (42%), which missed. In that order CCSD(T), which lacks that Ti case, is off by 6%, 16%, elevenfold, eightfold and 21%. Four more cases have no calculated rate. Nearly all the rates are of silanes and germanes, and none is of Mo, W, Ru, Rh or Ir, nor of an exchange between centres, a silylation, an addition to an oxo or a transfer of O.", "In 47 random cases with a rate, most of them small, a separate search from other random starts gave one over ten times higher in 1 (2%), by 300,000 times, and over ten times lower in 2.", "DFT refines only the potential's lowest saddle for a stage, unless that fails. "], "molecules": {"ReF6": {"spin": "doublet", "reacting_bonds": ["Re–F 1.82 Å, order 1.07"], "charges_e": ["Re +0.92"], "dipole_D": 0.0, "symmetry_number": 24}, "H": {"spin": "doublet", "dipole_D": 0.0, "symmetry_number": 1}, "ReF5": {"spin": "triplet", "other_spins_over_it_kJ_mol": {"singlet, as one determinant that mixes spins (⟨S²⟩ is 1.00 in ωB97M-V), so the pure spin's gap can be twice this": {"ωB97M-V": 37.5, "PW6B95-D3(BJ)": 34.4, "PBE0-D3(BJ)": 37.1, "r²SCAN-D4": 42.0}}, "charges_e": ["Re +0.89"], "dipole_D": 0.0, "symmetry_number": 6}, "HF": {"spin": "singlet", "reacting_bonds": ["H–F 0.93 Å, order 0.97"], "dipole_D": 1.9, "symmetry_number": 1}}, "reaction_enthalpy_at_298_K_kJ_mol": {"ωB97M-V": -199.5, "PW6B95-D3(BJ)": -187.7, "PBE0-D3(BJ)": -181.6, "r²SCAN-D4": -137.6, "CCSD(T)": -205.4, "range": "67.8 kJ/mol, 37% of their mean size", "signs": "agree"}, "of_which_zero_point_kJ_mol": 19.3, "reaction_entropy_at_298_K_J_mol_K": 48.6, "ωB97M-V_reaction_free_energy_at_1_bar_kJ_mol": {"100 °C": -217.8, "200 °C": -222.6, "300 °C": -227.1, "400 °C": -231.4}, "paths": [{"whole_spin": "triplet", "tries": 264, "path": "The lowest found. A lower one may exist.", "stages": [{"saddle_between": "the reactants' complex and the products' complex, by descents in DFT", "imaginary_mode_cm-1": "1435i", "enthalpy_over_the_free_reactants_at_298_K_kJ_mol": {"ωB97M-V": 25.9, "PW6B95-D3(BJ)": 11.9, "PBE0-D3(BJ)": 11.2, "r²SCAN-D4": -1.9, "CCSD(T)": 34.8, "range": "36.7 kJ/mol, 214% of their mean size", "signs": "too near zero to tell"}, "of_which_zero_point_kJ_mol": 6.5, "entropy_at_298_K_J_mol_K": -83.4, "parting": ["Re–F 1.88 Å, order 0.89"], "forming": ["H–F 1.66 Å, order 0.09"], "other_bonds_between_the_two": ["Re–H 2.92 Å, order 0.18"], "charge_on_the_first_reactants_atoms_e": -0.1, "spin_on_them": 1.32, "structure_Å": "Re 0.00 0.00 0.00; F -1.52 1.05 -0.06; F 1.55 -1.00 0.13; F 1.05 1.54 -0.25; F -0.07 -0.27 -1.79; F 0.12 0.35 1.78; F -1.03 -1.52 0.22; H 1.42 2.25 1.21"}], "lowest_complexes_found": [{"what": "the reactants' complex", "enthalpy_over_the_free_reactants_at_298_K_kJ_mol": {"ωB97M-V": 0.4, "PW6B95-D3(BJ)": 0.3, "PBE0-D3(BJ)": 0.4, "r²SCAN-D4": 0.5, "range": "0.2 kJ/mol, of values near zero", "signs": "too near zero to tell"}, "entropy_at_298_K_J_mol_K": -31.6, "parting": ["Re–F 1.82 Å, order 1.07"], "forming": ["H–F 3.86 Å, order 0.00"], "charge_on_the_first_reactants_atoms_e": 0.0, "spin_on_them": 1.01}]}], "rates": {"°C": [100, 200, 300, 400], "log10_rate_constant_cm3_per_molecule_and_s": {"ωB97M-V": [-13.8, -13.0, -12.5, -12.1], "PW6B95-D3(BJ)": [-11.9, -11.5, -11.2, -11.0], "PBE0-D3(BJ)": [-11.8, -11.5, -11.2, -11.0], "r²SCAN-D4": [-10.3, -10.2, -10.1, -10.1], "CCSD(T)": [-15.0, -14.0, -13.3, -12.8], "range": [4.7, 3.8, 3.2, 2.7]}, "ωB97M-V_log10_chance_per_collision": [-5.1, -4.4, -3.9, -3.6], "ωB97M-V_limited_at_300_°C_by": "a saddle", "ωB97M-V_tunnelling_factor_at_the_highest_saddle": [3.9, 2.3, 1.7, 1.5]}, "doubts": ["An open 5d shell has strong spin–orbit coupling, which is left out, and can move these energies by tens of kJ/mol."], "run_times": ["search over shapes, conformers and spins, with the learned potential OrbMol-v2, 3 runs (2 to 7 atoms): 12 to 22 s each on 4 vCPUs (AMD EPYC, Intel Xeon).", "ωB97X-D3(BJ) relaxations and vibrations, and single points in four functionals, in PySCF, 2 runs (6 to 7 atoms): 1,198 to 2,622 s each on 16 vCPUs (AMD EPYC).", "ωB97X-D3(BJ) relaxations and vibrations, and single points in four functionals, in PySCF, 2 runs (1 to 2 atoms): 3 to 10 s each on 4 vCPUs (AMD EPYC).", "search for a reaction's path, with the learned potential OrbMol-v2, 2 runs (8 atoms): 144 to 394 s each on 16 vCPUs (AMD EPYC, Intel Xeon).", "ωB97X-D3(BJ) saddle search and vibrations, and single points in four functionals, in PySCF (8 atoms): 2,199 s on 8 vCPUs (AMD EPYC).", "ωB97X-D3(BJ) relaxation of a complex, its vibrations, and single points in four functionals, in PySCF, 2 runs (8 atoms): 909 to 1,090 s each on 8 vCPUs (AMD EPYC).", "ωB97X-V relaxation of a complex, its vibrations, and single points in four functionals, in PySCF (8 atoms): 995 s on 32 vCPUs (AMD EPYC).", "CCSD(T) in a triple-zeta basis, and MP2 in that and a quadruple-zeta one, in PySCF, 3 runs (6 to 8 atoms): 1,810 to 8,406 s each on 16 vCPUs (AMD EPYC).", "CCSD(T) in a triple-zeta basis, and MP2 in that and a quadruple-zeta one, in PySCF, 2 runs (1 to 2 atoms): 2 to 4 s each on 4 vCPUs (AMD EPYC)."]}